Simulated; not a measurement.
{"formula": "Sc3PdSn3", "space_group": "C2/m", "property": "orbital make-up of the electronic states", "method": {"name": "r²SCAN, with Löwdin's projections of the states", "program": "our DFT code", "known_error": "In our tests on 61 crystals, our DFT code and VASP agreed within 0.05 eV on a centre and 1 point on a share nine times in ten, but another choice of orbitals often changes a share by 10 to 60% of itself, and typically moves a centre by 0.1 eV, or by 0.3 for an early metal's d and 0.7 for a metal's p."}, "notes": ["Our DFT code projects the states on free atoms' orbitals, made orthogonal by Löwdin's method, and our own script averages over energy, so counts and shares are approximate.", "A shell's centre is the mean energy of the middle 80% of its filled states, over all its element's atoms, and its marks are the means around their 10% and 90% points. Its count includes its share of the bonds, so a formally empty shell has one too.", "Energies are from the Fermi level, and states are counted down to −12 eV, or −17 for Sc 3d, Sn 5s and Sn 5p. A shell may have gaps between its marks, so its centre is a mean and needn't be a level. Weight in a distant band can pull a mark far out, and the centre too.", "Densities of states are of both spins, and are converged to about 5%, except beside narrow peaks and in dips. Those at the Fermi level are averaged over about 0.1 eV, so beside a steep edge they take in its tail.", "The rest of the states lies in shells that aren't named, such as most elements' outer s, or in no orbital, as between the atoms. Most metals' empty p shells aren't projected on, so their neighbours' counts and shares take in part of that weight.", "The d shell of Sc is wide enough to take in part of the neighbours' states, so its weight in the filled states and at the Fermi level can be too high.", "These states are calculated without spin–orbit coupling, which would split Sn 5p."], "values": {"filled_shells": {"Sc 3d": {"electrons_per_atom": 1.8, "centre_eV": -1.65, "lower_mark_eV": -5.3, "upper_mark_eV": -0.2}, "Pd 4d": {"electrons_per_atom": 9.3, "centre_eV": -3.62, "lower_mark_eV": -4.7, "upper_mark_eV": -2.2}, "Sn 5s": {"electrons_per_atom": 1.4, "centre_eV": -7.81, "lower_mark_eV": -9.6, "upper_mark_eV": -3.8}, "Sn 5p": {"electrons_per_atom": 3.1, "centre_eV": -2.77, "lower_mark_eV": -5.7, "upper_mark_eV": -0.8}}, "states_at_the_fermi_level_per_eV_per_atom": 0.46, "mean_states_per_eV_per_atom_in_ranges_from_the_fermi_level": {"−1.5 to 0 eV": 0.56, "−0.3 to 0 eV": 0.52, "0 to 0.3 eV": 0.44, "0 to 1.5 eV": 0.66}, "shares_at_the_fermi_level_percent": {"Sc 3d": 65, "Sn 5p": 22, "Pd 4d": 5, "Sn 5s": 1, "the rest": 6}, "states_at_the_fermi_level_per_eV_per_atom_of_its_element": {"Sc 3d": 0.7, "Pd 4d": 0.18, "Sn 5s": 0.011, "Sn 5p": 0.24}}, "structure": {"cell": {"a": 10.714, "b": 4.321, "c": 14.16, "beta": 108.07}, "sites": [["Sc", "4i", 0.0301, 0, 0.3821], ["Sc", "4i", 0.0944, 0, 0.9226], ["Sc", "4i", 0.2236, 0, 0.2298], ["Pd", "4i", 0.2733, 0, 0.6155], ["Sn", "4i", 0.3617, 0, 0.4508], ["Sn", "4i", 0.3655, 0, 0.9239], ["Sn", "4i", 0.4956, 0, 0.7682]], "relaxed_in": "r²SCAN", "starting_structure": "a guess, made by putting other elements into a known structure and scaling its cell"}, "ground_state": {"method": "r²SCAN", "program": "our DFT code", "energy_above_hull_meV_per_atom": 48, "magnetic_order": "none"}, "notes_on_the_results": {"notes": ["Within 1.5 eV of the Fermi level the density of states, per eV and atom and averaged over about 0.1 eV, is highest (0.98) at +1.35 eV. Within 1.5 eV of the Fermi level it is lowest (0.33) at −0.75 eV."]}, "run_times": {"this_property": ["Our DFT code, r²SCAN single point with density of states (14 atoms, 9×9×9 k-mesh, 17×17×17 k-mesh for the density of states): 4.0 min on 16 vCPUs (AMD EPYC)."]}}